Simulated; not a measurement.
{"subject": "Segregation of C to the Σ5 (001) twist boundary of W (bcc)", "series": ["Guests at the Σ5 (001) twist boundary of W (bcc), in which the guest changes", "C at the grain boundaries of W (bcc), in which the boundary changes", "C at the Σ5 (001) twist boundary of bcc metals, in which the host changes"], "method": "Plane-wave PAW r²SCAN, at a cutoff of 390 eV, with no spin–orbit coupling, zero-point energy or entropy. The periodic cell has 164 sites and one guest for every 1.00 nm² of the boundary, 10.0 Å from its images. Its size is fixed, and its second boundary, whose atoms are held, is 13.9 Å away. The learned potential PET-MAD proposed forms at the boundary from 90 starts. r²SCAN relaxed 7 of those forms, mostly the likeliest to be lowest. The perfect crystal, in a cell of 128 sites, was searched likewise. The starts had the guest both on sites and in holes, and an atom that it replaces goes to the perfect crystal. The boundary has more symmetry than the whole cell, so some of the forms that were relaxed may be near copies. Only the lowest of any that match is listed. A guest beside a vacancy wasn't tried, and a large one may lie lower there. Relaxations ran to 0.015 eV/Å, looser than the program's default, on 4 k-points with a Gaussian smearing of 0.25 eV. Each energy is a single point on 23 k-points, at a smearing of 0.15 eV, with a search for lower electronic states, extrapolated to no smearing. In those the program solves a few k-points and interpolates to the rest, which isn't its default, and the search's trials take a coarser mesh. The other cells' meshes are about as dense. The other methods are such single points on r²SCAN's lowest structures, scaled to their own volume of W: PBEsol (390 eV, lengths × 0.9952) and RPBE (390 eV, lengths × 1.0091). Neighbours are an element's atoms up to 1.25 times as far as its nearest. A segregation energy is a form's energy less that of the guest's lowest form in the perfect crystal, so a negative one means that the boundary binds it. Whether the guest would dissolve or precipitate isn't tested.", "known_errors": "In our tests on 14 cases in metals, twice the area moved the lowest segregation energy by 0.04 eV on average (6% of the mean size, and at most 0.20 eV), and the change in the work of separation by 0.05 eV on average (5% of the mean size, and at most 0.39 eV). Harder searches on other potentials found a form over 0.05 eV lower, in the bulk or at the boundary, in none of 40 random cases, and on the faces in 1 of 40.", "lab_check": "This sort missed its lab check, of segregation energies in metals. Differences between guests' enthalpies in one metal were off by 0.43 eV, or 139% of their measured size. The median of three of our higher-energy boundaries stood for a polycrystal. Ours is the lowest site's energy at 0 K, while a measurement is made hot, and averages over many sites.", "clean_boundary": {"method": "r²SCAN", "crystal": "bcc", "sigma": 5, "disorientation_deg": 36.87, "energy_J_m2": 3.017, "excess_volume_A": 0.27, "work_of_separation_J_m2": 5.6, "roomiest_hole_radius_A": 2.18, "roomiest_hole_radius_in_the_bulk_A": 1.77, "repeat_in_coincidence_cells": 1, "found_by": "A search of 3,122 trials on interatomic potentials, ranked by the learned PET-MAD, varied the grains' slide, the boundary's number of atoms and its repeat, at the crystal's composition. r²SCAN relaxed the lowest candidates, and this is the lowest of those that ended soundly, or the simplest that ties with it. Another form lies within 3% of its energy."}, "in_the_perfect_crystal": [{"form": "interstitial", "r²SCAN": {"nearest_site_of_the_clean_cell_A": 1.58, "guest_to_neighbours_A": {"W": [1.93, 1.93, 2.2, 2.2, 2.2, 2.2]}, "guest_Voronoi_volume_A3": 9.3, "largest_move_of_the_host_A": 0.35, "guest_Bader_charge_e": -1.72}}, {"form": "in place of W", "r²SCAN": {"site_without_the_guest": {"neighbours": "14 W at a mean 2.92 Å", "Voronoi_volume_A3": 15.9}, "guest_off_that_site_A": 1.31, "guest_to_neighbours_A": {"W": [2.12, 2.14, 2.14, 2.14, 2.14]}, "guest_Voronoi_volume_A3": 13.2, "largest_move_of_the_host_A": 0.26, "guest_Bader_charge_e": -1.48, "above_the_lowest_eV": 1.44}}], "at_the_boundary": [{"form": "interstitial, 0.2 Å from the plane", "r²SCAN": {"nearest_site_of_the_clean_cell_A": 2.04, "guest_to_neighbours_A": {"W": [2.15, 2.16, 2.24, 2.24, 2.26, 2.33, 2.33]}, "guest_Voronoi_volume_A3": 10.5, "largest_move_of_the_host_A": 0.41, "guest_Bader_charge_e": -1.63, "segregation_energy_eV": -3.87}}, {"form": "interstitial, 0.9 Å from the plane", "r²SCAN": {"nearest_site_of_the_clean_cell_A": 1.72, "guest_to_neighbours_A": {"W": [2.13, 2.13, 2.24, 2.26, 2.26, 2.34, 2.34]}, "guest_Voronoi_volume_A3": 10.3, "largest_move_of_the_host_A": 0.49, "guest_Bader_charge_e": -1.64, "segregation_energy_eV": -3.11}}, {"form": "interstitial, 1.5 Å from the plane", "r²SCAN": {"nearest_site_of_the_clean_cell_A": 1.99, "guest_to_neighbours_A": {"W": [2.09, 2.1, 2.1, 2.1, 2.21, 2.21]}, "guest_Voronoi_volume_A3": 10.0, "largest_move_of_the_host_A": 0.14, "guest_Bader_charge_e": -1.7, "segregation_energy_eV": -3.08}}, {"form": "interstitial, 1.1 Å from the plane", "r²SCAN": {"nearest_site_of_the_clean_cell_A": 1.85, "guest_to_neighbours_A": {"W": [2.07, 2.1, 2.11, 2.13, 2.21, 2.24]}, "guest_Voronoi_volume_A3": 10.3, "largest_move_of_the_host_A": 0.27, "guest_Bader_charge_e": -1.66, "segregation_energy_eV": -2.81}}, {"form": "interstitial, 0.9 Å from the plane", "r²SCAN": {"nearest_site_of_the_clean_cell_A": 1.79, "guest_to_neighbours_A": {"W": [2.1, 2.12, 2.13, 2.17, 2.27, 2.49, 2.53]}, "guest_Voronoi_volume_A3": 10.6, "largest_move_of_the_host_A": 0.4, "guest_Bader_charge_e": -1.6, "segregation_energy_eV": -2.74}}], "lowest_form": {"segregation_energy_eV": {"r²SCAN": -3.87, "PBEsol": -3.7, "RPBE": -3.42}, "agreement": "The methods agree on the sign. In r²SCAN, PBEsol and RPBE the boundary binds the guest. They span 0.45 eV, or 12% of the largest."}, "cohesion": {"method": "The cell is parted at the weakest cut that was found for the clean boundary (others may be as weak) by 13 Å of vacuum, with a dipole correction, and relaxed. The change in the work of separation is the guest's energy on the faces less that in its lowest form at the boundary (Rice and Wang's measure), so a positive one strengthens it and a negative one embrittles it. This is ideal brittle parting, with no plasticity, and it matters only as far as the guest gathers there. r²SCAN relaxed 3 of the potential's forms on the faces.", "lab_check": "This sort passed its lab check, of the sign of a guest's effect on cohesion in metals. Most of those measurements are loose, and the size of the change is unchecked.", "with_the_guest_in_its_lowest_form_on_or_just_under_either_face": {"form": "added, 0.7 Å beyond the outermost plane of a face", "r²SCAN": {"guest_to_neighbours_A": {"W": [2.17, 2.17, 2.17, 2.17, 2.24]}, "largest_move_of_the_host_A": 0.13, "guest_Bader_charge_e": -1.53, "change_in_work_function_eV": 0.09, "segregation_energy_eV": -3.87}, "change_in_work_of_separation_eV_per_guest": {"r²SCAN": 0.0, "PBEsol": 0.11, "RPBE": -0.06}, "at_this_coverage": {"r²SCAN": {"J_m2": 0.0, "percent_of_the_clean_work": 0.0}}, "agreement": "The methods disagree on the sign. In RPBE it lowers the work of separation of the boundary. In PBEsol it raises the work of separation of the boundary. In r²SCAN the value is within 0.05 eV of zero. They span 0.17 eV, or 155% of the largest."}, "with_the_guest_left_where_that_cut_finds_it": "the same form"}, "structure": {"about": "The lowest form at the boundary, relaxed in r²SCAN, in Å, from the guest outwards. The boundary is normal to z.", "cell": [[10.021, 0.0, 0.0], [0.0, 10.021, 0.0], [-1.016, -0.998, 26.527]], "atoms": "C 0.00 0.00 0.00; W 1.80 -1.09 0.45; W -1.80 1.09 0.45; W -0.37 -1.40 -1.71; W 0.37 1.40 -1.71; W 0.00 0.00 2.26; W 1.19 1.88 0.67; W -1.20 -1.88 0.67; W -1.53 0.49 -3.26; W 1.53 -0.49 -3.26; W -3.31 -0.66 -1.51; W 3.31 0.66 -1.51; W 0.58 -3.76 -0.17; W -0.58 3.76 -0.17; W 1.05 -2.94 2.24; W -1.05 2.94 2.24; W 3.15 0.85 2.04; W -3.16 -0.85 2.04; W 2.50 -2.51 -1.74; W -2.50 2.51 -1.74; W -1.05 -2.00 3.71; W 1.04 2.00 3.71; W 2.02 -1.00 3.75; W -2.02 1.00 3.75; W 4.49 -1.27 -0.19; W -4.49 1.27 -0.19; W -0.50 3.54 -3.19; W 0.49 -3.54 -3.19; W 2.50 2.50 -3.25; W -2.51 -2.50 -3.25; W 1.67 4.32 -1.49; W -1.67 -4.32 -1.50; W 3.75 3.07 0.67; W -3.75 -3.07 0.67; W -1.83 -4.16 2.01; W 1.83 4.16 2.02; W 3.98 -2.10 2.23; W -3.99 2.10 2.23; W -0.49 -1.51 -4.82; W 0.49 1.51 -4.82; W 0.00 0.00 5.32; W 3.46 -4.09 0.23; W -3.46 4.09 0.23; W 4.52 -1.46 -3.19; W -4.52 1.46 -3.19; W -3.51 -0.51 -4.78; W 3.51 0.51 -4.78; W -2.51 2.51 -4.82; W 2.51 -2.51 -4.82; W 4.59 3.57 -1.71; W -4.59 -3.57 -1.71; W 3.01 1.00 5.30; W -3.02 -1.00 5.29; W 1.00 -3.00 5.33; W -1.00 3.00 5.33; W 3.96 3.00 3.71; W -3.97 -3.00 3.72; W 3.01 -4.03 3.73; W -3.01 4.03 3.73; W -5.01 0.00 3.75; W 0.00 -5.01 3.76; W 3.49 -4.52 -3.23; W -3.49 4.52 -3.23; W -1.50 0.50 -6.38; W 1.51 -0.50 -6.39; W 1.50 4.50 -4.76; W -1.51 -4.50 -4.77; W 1.99 4.01 5.29; W -2.00 -4.01 5.30; W -4.02 2.01 5.33; W 4.01 -2.01 5.33; W -1.01 -2.00 6.87; W -2.01 1.00 6.88; W 2.01 -1.00 6.88; W 1.01 2.00 6.89; W -0.50 3.51 -6.37; W 0.50 -3.52 -6.38; W -2.50 -2.51 -6.39; W 2.51 2.50 -6.39; W -5.01 -5.01 2.24; W -4.52 -3.50 -4.81; W 4.52 3.50 -4.81; W 4.51 -1.50 -6.37; W -4.51 1.50 -6.38; W 0.50 1.50 -7.96; W -0.50 -1.51 -7.97; W 0.00 0.01 8.47; W 4.00 3.01 6.88; W -3.01 4.01 6.88; W 3.01 -4.01 6.88; W -4.00 -3.01 6.90; W -0.01 -5.01 6.91; W -5.02 0.00 6.90; W -3.50 4.51 -6.38; W 3.51 -4.51 -6.37; W -3.51 -0.50 -7.94; W 2.50 -2.51 -7.96; W -2.51 2.51 -7.96; W 3.51 0.51 -7.97; W -5.01 -5.01 5.32; W 3.00 1.00 8.46; W -0.97 3.01 8.48; W 1.00 -3.02 8.47; W -3.04 -1.01 8.47; W 1.51 4.51 -7.93; W -1.50 -4.50 -7.96; W 1.97 4.00 8.47; W -2.01 -4.01 8.46; W -4.01 2.00 8.47; W 4.04 -2.00 8.47; W -1.48 0.49 -9.52; W 1.51 -0.50 -9.53; W -4.51 -3.51 -7.96; W 4.51 3.50 -7.97; W -0.52 3.51 -9.52; W 0.50 -3.51 -9.57; W -2.50 -2.51 -9.58; W 2.51 2.50 -9.58; W -0.97 -1.96 9.98; W -2.01 1.00 9.98; W 1.97 -1.05 9.99; W 1.10 1.90 10.14; W 4.49 -1.50 -9.52; W -4.51 1.50 -9.57; W -5.01 -5.00 8.47; W -3.50 4.51 -9.53; W 3.53 -4.52 -9.52; W 3.00 -4.01 9.98; W -3.04 3.96 9.98; W 4.04 3.06 9.99; W 0.53 1.51 -11.10; W -0.11 -4.90 10.14; W -0.51 -1.56 -11.18; W -3.91 -3.12 10.14; W -5.12 0.11 10.14; W -3.51 -0.50 -11.03; W 2.48 -2.52 -11.10; W -2.53 2.49 -11.10; W 3.52 0.55 -11.18; W -0.29 -0.05 11.80; W -0.86 2.97 11.51; W -3.15 -0.96 11.50; W 1.51 4.51 -11.03; W -1.49 -4.46 -11.18; W 1.29 -2.96 11.80; W 1.86 4.05 11.50; W 4.15 -2.04 11.51; W -4.48 -3.50 -11.10; W 4.50 3.45 -11.18; W -3.72 2.05 11.80; W 2.43 -0.22 12.44; W -1.42 0.57 -12.59; W 1.51 -0.50 -12.59; W -1.44 -2.78 12.44; W -0.58 3.44 -12.60; W 3.57 2.23 12.44; W 4.43 -1.57 -12.60; W 2.11 2.88 -13.06; W -2.90 -2.13 -13.06; W 0.92 -3.91 -13.07; W -2.58 -5.23 12.44; W -4.09 1.10 -13.07; W -3.50 4.51 -12.59; W 3.59 -4.44 -12.59; W -5.30 -5.06 11.80"}, "run_times": ["relaxations with the learned potential PET-MAD, which propose the guest's sites, 4 runs (128 to 164 atoms): 58 to 355 s each on 16 vCPUs (AMD EPYC, Intel Xeon).", "r²SCAN relaxation, 13 runs (128 to 165 atoms): 101 to 1,426 s each on 8 vCPUs (AMD EPYC, Intel Xeon).", "r²SCAN single point, with a search for lower electronic states, in the DFT code, 2 runs (128 to 164 atoms): 259 to 3,209 s each on 16 vCPUs (AMD EPYC, Intel Xeon).", "r²SCAN single point, with a search for lower electronic states, in the DFT code, 2 runs (128 to 129 atoms): 32 to 33 s each on one H200.", "PBEsol stresses of the perfect crystal, for its lattice, in the DFT code (1 atoms): 4 s on 16 vCPUs (AMD EPYC).", "PBEsol single point, with a search for lower electronic states, in the DFT code, 5 runs (129 to 165 atoms): 13 to 41 s each on one H100.", "PBEsol single point, with a search for lower electronic states, in the DFT code (128 atoms): 15 s on one H200.", "RPBE stresses of the perfect crystal, for its lattice, in the DFT code (1 atoms): 5 s on 16 vCPUs (AMD EPYC).", "RPBE single point, with a search for lower electronic states, in the DFT code, 2 runs (128 to 129 atoms): 14 to 19 s each on one H200.", "r²SCAN single point, with a search for lower electronic states, in the DFT code, 7 runs (164 to 165 atoms): 40 to 97 s each on one H100.", "RPBE single point, with a search for lower electronic states, in the DFT code, 4 runs (164 to 165 atoms): 26 to 46 s each on one H100.", "r²SCAN relaxation, 6 runs (163 to 165 atoms): 18 to 44 s each on one H100."]}